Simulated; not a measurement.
{"property": "binding of a point defect to a dislocation", "host": "Ir", "host_structure": "fcc", "dislocation": "1/2⟨110⟩ 60° dislocation", "burgers_vector": "1/2⟨110⟩, 2.71 Å long", "line": "⟨110⟩", "glide_plane": "{111}", "defect": "Mo in place of Ir", "series": ["Substitutes for Ir, and its vacancy, at the 1/2⟨110⟩ 60° dislocation in Ir, by defect", "Mo in place of Ir at the dislocations of Ir, by dislocation", "Substitutional Mo at the 1/2⟨110⟩ 60° dislocation in fcc elements, by host"], "definition": "The defect's energy in the perfect crystal less that at its best place found at the core, each over the same cell without it, so that a positive value means attraction. The defect is defined by the atoms added and removed, and may take any shape.", "cell": "A periodic cell of 630 atoms, 8.1 Å long along the line, has two straight dislocations of opposite sign. Each lies 24 Å from the nearest other, and the cell was strained to cancel its mean normal stresses across the line, which leaves shear stresses of up to 2.5 GPa. Like dislocations repeat every 41 Å on a glide plane, which makes a split or spread core narrower than a lone one. One dislocation takes the defect.", "method": "Plane-wave PAW DFT in our DFT code, at 0 K, with no vibrations or spin–orbit coupling. Every run has a cutoff of 330 eV (the middle of its fade, and below the program's default for many elements), with our DFT code's larger frozen core for Ir, and Gaussian smearing of 0.25 eV. PBEsol relaxed the structures, at its own lattice. The values in r²SCAN and RPBE are single points on those, scaled to each one's own volume. Each supercell's energy follows our DFT code's search for lower electronic states, magnetic ones included. The reference is a perfect supercell of 243 atoms with the same length along the line. Forces are under 0.02 eV/Å, with the atoms over 11 Å across the line from the defect held, on a 1×1×2 k-mesh that is shifted by a quarter step. Half-shifted meshes of 2×3×8 and 3×3×8 in the two cells, run from the same moments with no new search, change PBEsol's binding by +0.02 eV, which is added to each method's value. They also decide between places within 0.08 eV.", "search": "At the core the learned potential PET-MAD made 42 relaxations, from unlike sites and from random leaps. DFT relaxed 6 structures: the lowest of those and some sites picked for their strain or bonding. The perfect crystal was searched likewise, with 1 in DFT.", "known_errors": "This kind of calculation narrowly missed its check against measurements. r²SCAN gave 9 of 13 bindings within a factor of 1.5 (median error 18%), while H in Al, N in Fe, O in Ta and Ag in Al were 36 to 70% too weak. Differences between like cases had 13 of 16 signs right, but a median error of 53%, where 50% was allowed. That covers only the hosts Al, Fe, Ni, Cu, Ag, Ta and W. In a test with embedded-atom potentials, this cell bound a vacancy 15% more strongly in Al and 26% more strongly in Cu than a cell over twice as wide. In 5 DFT repeats, a line at least half as long again changed the binding by 0.015 eV (3%) on average. In 11 random cases, a search twice as wide and from another seed changed none by over 0.03 eV (3%). On nine bindings in Al, Cu, Mo and W, eight of them in smaller cells, r²SCAN in VASP differed by 0.012 eV (2%) on average, and by at most 0.035 eV (9%). On 27 in Al, Nb and Ta it differed by 0.029 eV (4%) on average, and most for Fe, whose moments differed too: by 0.12 eV (14%) in Ta, and by 0.23 eV in Nb, where our DFT code found no binding. In 58 tests of r²SCAN, PBEsol and RPBE on small cells, these settings gave forces within 0.5% of those at 600 eV with the default cores.", "binding_energy_eV": {"PBEsol": 0.38, "r²SCAN": 0.45, "RPBE": 0.37}, "agreement": "All find attraction. They span 0.08 eV, or 20% of their mean size.", "by_place": {"about": "PBEsol's binding at each unlike place that it relaxed, on the relaxations' mesh, plus the finer meshes' change of the best place's binding. So the other rows can be 0.1 eV off.", "columns": ["x from the core's middle (Å)", "y", "the clean site's volume (% over the crystal's)", "nearest atoms", "binding (eV)"], "rows": [[1.6, 1.3, 4.3, "12 Ir at 2.60–2.81 Å", 0.38], [-0.8, 1.3, 5.9, "12 Ir at 2.60–2.85 Å", 0.34], [-3.3, 1.3, 8.2, "13 Ir at 2.61–3.25 Å", 0.24], [0.3, -12.1, -0.2, "12 Ir at 2.68–2.70 Å", 0.03, "between the dislocations"], [-2.7, -3.2, -3.2, "12 Ir at 2.60–2.73 Å", 0.01], [-3.5, -0.9, -2.1, "11 Ir at 2.58–2.77 Å", -0.24]]}, "structures_in_PBEsol": {"about": "Of the main states. Atoms are given in Å from the guest, with z along the line, and at the core y normal to {111}. The crystal's nearest neighbours are 2.71 Å apart. A Löwdin charge depends on its basis, and suits only a comparison of the two places.", "clean_core": {"atoms_unlike_the_crystal's_by_common_neighbour_analysis_in_2.71_ang_of_line": {"hcp": 7, "other": 3}}, "at_the_core": {"ang_from_the_core's_middle": 2.1, "side": "away from the extra half-plane (stretched)", "clean_site's_Voronoi_volume_percent_over_the_crystal's": 4.3, "nearest_atoms": "12 Ir at 2.60–2.81 Å", "ang_off_its_site": 0.06, "host_atoms_that_moved_over_0.3_bonds": 0, "Lowdin_charge_e": 0.18, "moment_added_to_the_cell_muB": 0.0, "atoms": ["Mo 0.00 0.00 0.00", "Ir -0.68 -2.20 1.20", "Ir -0.91 2.17 -1.22", "Ir 1.49 2.19 0.14", "Ir 0.00 0.04 -2.68", "Ir 0.00 0.01 2.69", "Ir 1.59 -2.18 -0.27", "Ir 2.41 0.08 -1.33", "Ir -0.68 -2.20 -1.53", "Ir -0.92 2.17 1.47", "Ir -2.45 -0.01 1.33", "Ir 2.43 0.06 1.41", "Ir -2.46 -0.01 -1.36", "Ir 1.59 -2.22 2.44", "Ir -2.91 -2.29 -0.13", "Ir 1.52 2.23 -2.55", "Ir 1.51 2.21 2.86", "Ir -3.39 2.15 0.10", "Ir 1.59 -2.21 -2.98"]}, "in_the_perfect_crystal": {"nearest_atoms": "12 Ir at 2.68–2.70 Å", "ang_off_its_site": 0.0, "host_atoms_that_moved_over_0.3_bonds": 0, "Lowdin_charge_e": 0.15, "moment_added_to_the_cell_muB": 0.0, "atoms": ["Mo 0.00 0.00 0.00", "Ir 0.00 0.00 -2.68", "Ir 0.00 0.00 2.68", "Ir -1.55 -2.20 0.00", "Ir 1.56 2.20 0.00", "Ir -2.34 0.00 -1.35", "Ir -0.78 2.20 1.35", "Ir 0.78 -2.20 -1.35", "Ir -2.34 0.00 1.35", "Ir 2.34 0.00 1.35", "Ir -0.78 2.20 -1.35", "Ir 2.34 0.00 -1.35", "Ir 0.78 -2.20 1.35", "Ir -1.56 -2.21 -2.71", "Ir 1.56 2.21 2.71", "Ir 1.56 2.21 -2.71", "Ir -1.56 -2.21 2.71", "Ir -3.13 2.21 0.00", "Ir 3.13 -2.21 0.00"]}}, "run_times": ["PBEsol relaxation of the host alone in the dipole's cell, with a search for lower electronic states, in our DFT code (630 atoms): 256 s on one H200.", "a search of a defect's sites and shapes, with the learned potential PET-MAD, 2 runs (243 to 630 atoms): 132 to 250 s each on 16 vCPUs (AMD EPYC).", "PBEsol relaxation of the defect in the dipole's cell, with a search for lower electronic states, in our DFT code, 5 runs (630 atoms): 197 to 228 s each on one H100.", "PBEsol relaxation of the defect in the dipole's cell, with a search for lower electronic states, in our DFT code (630 atoms): 202 s on one H200.", "PBEsol single point of the host alone in the dipole's cell, on a finer mesh, in our DFT code (630 atoms): 369 s on one H200.", "PBEsol single point of the defect in the dipole's cell, on a finer mesh, in our DFT code, 2 runs (630 atoms): 963 to 981 s each on one H100.", "r²SCAN single point of the defect in the dipole's cell, with a search for lower electronic states, in our DFT code (630 atoms): 292 s on one H100.", "r²SCAN single point of the host alone in the dipole's cell, with a search for lower electronic states, in our DFT code (630 atoms): 294 s on one H200.", "RPBE single point of the defect in the dipole's cell, with a search for lower electronic states, in our DFT code (630 atoms): 193 s on one H100.", "RPBE single point of the host alone in the dipole's cell, with a search for lower electronic states, in our DFT code (630 atoms): 198 s on one H200.", "PBEsol relaxation of the host alone in the perfect supercell, with a search for lower electronic states, in our DFT code (243 atoms): 751 s on 16 vCPUs (AMD EPYC).", "PBEsol relaxation of the defect in the perfect supercell, with a search for lower electronic states, in our DFT code (243 atoms): 871 s on 16 vCPUs (AMD EPYC).", "PBEsol single point of the host alone in the perfect supercell, on a finer mesh, in our DFT code (243 atoms): 41 s on one H200.", "PBEsol single point of the defect in the perfect supercell, on a finer mesh, in our DFT code (243 atoms): 51 s on one H200.", "r²SCAN single point of the defect in the perfect supercell, with a search for lower electronic states, in our DFT code (243 atoms): 1,106 s on 16 vCPUs (AMD EPYC).", "r²SCAN single point of the host alone in the perfect supercell, with a search for lower electronic states, in our DFT code (243 atoms): 1,219 s on 16 vCPUs (AMD EPYC).", "RPBE single point of the defect in the perfect supercell, with a search for lower electronic states, in our DFT code (243 atoms): 669 s on 16 vCPUs (AMD EPYC).", "RPBE single point of the host alone in the perfect supercell, with a search for lower electronic states, in our DFT code (243 atoms): 890 s on 16 vCPUs (AMD EPYC)."]}